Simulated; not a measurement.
{"title": "Ordered monolayers of R–Si(OH)₃ (R = biphenyl-4-yl) on hydroxylated α-Al₂O₃(0001), with 15.3 bridging OH per nm²", "method": "Plane-wave PAW DFT in VASP 6.6.1, at 0 K with no vibrations. rev-vdW-DF2 relaxed the structures, and r²SCAN+rVV10, optB88-vdW and BEEF-vdW are single points on those. The three vdW-DFs use VASP's recommended PAW datasets at 500 eV, and r²SCAN+rVV10 harder ones at 600 eV. The single points have real-space projectors, a dipole correction and on a metal a finer mesh of k-points than the relaxations. Smearing is Gaussian, of 0.15 eV on a metal and otherwise 0.03, and energies are extrapolated to none. At each density, rigid molecules with extended chains were packed from random starts, the learned potential PET-MAD-S with D3 relaxed and varied the best of those, and DFT relaxed the lowest few. The free molecule is the lowest of up to four conformers, with its chain extended.", "known_errors": "This kind of calculation missed our marks against measured monolayers, each of which was compared at its measured density, or else at the one with the lowest energy per molecule. For 33 layers the change of work function was off by 0.5 to 0.6 eV (69 to 87%, by the functional), mostly too negative, which is about as poor as guessing one value. Only 8 of those were measured from a clean face, and there rev-vdW-DF2 was off by 0.4 eV (56%). The tilts of 22 were off by 23° (109%), mostly too large. The thicknesses of 13 were off by 18%, and the densities of 18 by 19%, both mostly too small. The energies are unchecked. A second, harder search of 55 random layers found a packing over 0.1 eV lower for 3 of them, by up to 0.3 eV (16%). It moved their changes of work function, which depend strongly on the packing, by about 0.14 eV (12%) on average, and by up to 1.6 eV. Finer k-points moved 16 layers' energies by at most 0.02 eV (0.3% on average). The layer is a perfect crystal with at most three molecules in its cell, on a flat face. So small a cell can space the heads unevenly, which overstates a layer's crowding. A real layer has disordered chains, domains and pinholes, and may rebuild the face, as thiolates do on Cu, Ag and Au by binding adatoms. The search started from the stated form of the head, with acidic protons free to move, so another form may be lower. No barrier to forming the layer, or to its falling apart, was calculated. The energies leave out the entropy that a gas loses on binding, and any solvent, so they don't by themselves say which density forms. Its silanols aren't condensed with each other, as a real silane layer's partly are.", "face": {"name": "hydroxylated α-Al₂O₃(0001), with 15.3 bridging OH per nm²", "made": "The slab was cut from the bulk crystal, with 4 Al–O₃–Al layers, of which the lowest is held. Each outer Al was replaced by three H. Its back is bare and relaxed. It keeps the lattice constants of r²SCAN+rVV10, and was relaxed again in each layer's own cell."}, "molecule": {"formula": "C₁₂H₁₂O₃Si", "smiles": "O[Si](O)(O)c1ccc(cc1)c1ccccc1", "R": "biphenyl-4-yl"}, "equation": "O–H* + R–Si(OH)₃ → O–Si(OH)₂R* + H₂O", "notation": "* marks what is on the face, and a negative energy is downhill from the clean face and the gas. A tilt is from the face's normal, and the thickness runs from the clean face's highest atom to each molecule's highest, both other than H, and is averaged over the cell's molecules. The change of work function is that of the vacuum level over the face, against that under the slab. It leaves out band bending.", "layers": [{"molecules_per_nm²": 5.11, "area_per_molecule_Å²": 19.6, "molecules_in_the_cell": 2, "k_points": "2×4", "energy_of_the_equation_per_molecule_eV": {"rev-vdW-DF2": 0.28, "r²SCAN+rVV10": 0.22, "optB88-vdW": -0.09, "BEEF-vdW": 1.23}, "energy_per_area_in_rev-vdW-DF2_eV_per_nm²": 1.4, "change_of_work_function_eV": {"rev-vdW-DF2": 1.01, "r²SCAN+rVV10": 1.08, "optB88-vdW": 1.02, "BEEF-vdW": 1.04}, "tilt_of_each_tail_degrees": [9, 16], "thickness_Å": 10.7, "each_molecule's_bonds_to_the_face_Å": ["Si–O 1.64", "Si–O 1.63"], "packings_relaxed_with_the_potential": 80, "DFT's_other_packings_above_it_eV_per_molecule": [0.0, 0.07]}, {"molecules_per_nm²": 3.41, "area_per_molecule_Å²": 29.3, "molecules_in_the_cell": 2, "k_points": "2×4", "energy_of_the_equation_per_molecule_eV": {"rev-vdW-DF2": -0.78, "r²SCAN+rVV10": -0.84, "optB88-vdW": -1.13, "BEEF-vdW": -0.18}, "energy_per_area_in_rev-vdW-DF2_eV_per_nm²": -2.7, "change_of_work_function_eV": {"rev-vdW-DF2": 0.53, "r²SCAN+rVV10": 0.58, "optB88-vdW": 0.53, "BEEF-vdW": 0.57}, "tilt_of_each_tail_degrees": [35, 36], "thickness_Å": 9.0, "each_molecule's_bonds_to_the_face_Å": ["Si–O 1.67", "Si–O 1.64"], "packings_relaxed_with_the_potential": 80, "DFT's_other_packings_above_it_eV_per_molecule": [0.02, 0.1]}], "between_the_densities": {"molecules_per_nm²_with_the_lowest_energy_per_molecule": {"rev-vdW-DF2": 3.41, "r²SCAN+rVV10": 3.41, "optB88-vdW": 3.41, "BEEF-vdW": 3.41}, "one_density_is_within_0.05_eV_of_the_lowest_in_every_method": true, "energy_of_each_added_molecule_eV": {"from 3.41 to 5.11 per nm²": {"rev-vdW-DF2": 2.4, "r²SCAN+rVV10": 2.3, "optB88-vdW": 2.0, "BEEF-vdW": 4.0}}, "note": "An added molecule's energy is a small difference between two layers, which magnifies their errors several times."}, "structure_of_one_layer": {"molecules_per_nm²": 3.41, "cell_Å": [[1.797, 12.447, 0.0], [-4.491, 1.556, 0.0], [0.0, 0.0, 36.0]], "atoms_Å": ["Al -4.49 1.56 1.00 held", "O 1.12 8.37 1.14 held", "O -0.62 3.01 1.14 held", "O -3.19 2.62 1.14 held", "Al -3.59 4.15 2.00 held", "Al -1.80 2.08 2.30", "O -3.87 5.60 3.32", "O -0.22 1.63 3.31", "O -2.20 3.67 3.32", "Al -1.80 9.33 4.17", "Al -3.60 4.16 4.66", "O -0.63 3.24 5.52", "O -3.38 2.49 5.51", "O -2.29 5.18 5.55", "Al -1.81 2.08 6.44", "Al -0.93 4.69 6.85", "O -2.07 3.53 7.61", "H -2.37 3.44 8.55", "O -0.22 8.86 7.55", "H -0.12 8.75 8.52", "O -2.18 10.87 7.62", "H -1.39 11.46 7.65", "Al -0.90 4.67 1.00 held", "O -1.57 0.59 1.14 held", "O -1.52 7.68 1.14 held", "O 0.40 5.74 1.14 held", "Al 0.00 7.26 2.00 held", "Al -2.69 6.74 2.30", "O -0.29 8.71 3.28", "O -1.12 6.28 3.30", "O -3.10 8.33 3.29", "Al -4.49 1.55 4.17", "Al -0.00 7.27 4.63", "O -1.52 7.86 5.49", "O 0.17 5.65 5.54", "O -3.17 9.82 5.45", "Al -2.74 6.77 6.43", "Al -1.77 9.33 6.75", "O -2.91 8.22 7.61", "H -3.81 8.61 7.62", "O -3.04 1.11 7.84", "O -0.37 1.57 7.58", "H -4.17 3.83 7.61", "Al -1.80 9.34 1.00 held", "O -2.47 5.26 1.14 held", "O -2.42 12.34 1.14 held", "O -0.50 10.40 1.14 held", "Al -0.90 11.93 2.00 held", "Al 0.90 9.85 2.30", "O -1.18 13.38 3.29", "O -2.01 10.96 3.29", "O 0.51 11.45 3.29", "Al -0.90 4.68 4.20", "Al -0.89 11.92 4.63", "O -2.41 12.57 5.50", "O -0.66 10.28 5.47", "O 0.39 12.92 5.52", "Al 0.92 9.83 6.43", "Al 0.00 -0.03 6.76", "O 0.61 11.34 7.63", "H 0.87 11.05 8.53", "O -3.86 5.76 7.65", "H -3.68 6.14 8.54", "O -1.27 6.13 7.97", "Si -2.89 1.12 9.50", "O -1.29 0.88 9.77", "O -3.18 2.67 10.04", "C -3.77 -0.09 10.63", "C -4.54 0.41 11.70", "C -4.87 -0.37 12.80", "C -4.44 -1.70 12.92", "C -3.72 -2.23 11.82", "C -3.39 -1.44 10.72", "C -4.71 -2.50 14.15", "C -5.42 -1.96 15.23", "C -5.65 -2.70 16.39", "C -5.16 -4.00 16.51", "C -4.45 -4.56 15.44", "C -4.23 -3.81 14.29", "H -0.84 1.18 8.89", "H -4.13 2.85 10.21", "H -4.91 1.44 11.68", "H -5.46 0.10 13.60", "H -3.35 -3.25 11.83", "H -2.79 -1.90 9.93", "H -5.83 -0.95 15.18", "H -6.22 -2.25 17.21", "H -5.35 -4.59 17.42", "H -4.07 -5.58 15.51", "H -3.66 -4.27 13.48", "Si -1.24 6.50 9.57", "O -0.18 7.74 9.91", "O -2.75 7.09 10.01", "C -0.90 5.24 10.93", "C -0.84 5.83 12.21", "C -0.59 5.08 13.36", "C -0.40 3.69 13.29", "C -0.47 3.10 12.01", "C -0.70 3.85 10.86", "C -0.11 2.86 14.48", "C -0.52 3.27 15.76", "C -0.27 2.47 16.88", "C 0.37 1.24 16.74", "C 0.79 0.82 15.47", "C 0.56 1.63 14.36", "H 0.75 7.42 10.00", "H -3.09 6.69 10.83", "H -0.92 6.91 12.31", "H -0.51 5.59 14.32", "H -0.38 2.02 11.93", "H -0.72 3.34 9.90", "H -1.07 4.21 15.89", "H -0.61 2.80 17.87", "H 0.55 0.61 17.61", "H 1.32 -0.13 15.35", "H 0.94 1.31 13.39"]}, "run_times": ["rev-vdW-DF2 relaxation of a molecule in VASP, with the learned potential PET-MAD-S choosing the steps (28 atoms): 680 s on 32 vCPUs (AMD EPYC).", "single points of a molecule in VASP, in rev-vdW-DF2, optB88-vdW, BEEF-vdW (28 atoms): 430 s on 32 vCPUs (AMD EPYC).", "single points of a molecule in VASP, in r²SCAN+rVV10 (28 atoms): 297 s on 32 vCPUs (AMD EPYC).", "rev-vdW-DF2 relaxation of a molecule in VASP, with the learned potential PET-MAD-S choosing the steps (3 atoms): 206 s on 8 vCPUs (AMD EPYC).", "single points of a molecule in VASP, in rev-vdW-DF2, optB88-vdW, BEEF-vdW (3 atoms): 410 s on 8 vCPUs (AMD EPYC).", "single points of a molecule in VASP, in r²SCAN+rVV10 (3 atoms): 295 s on 8 vCPUs (AMD EPYC).", "search over packings with the learned potential PET-MAD-S and D3, 2 runs (94 to 116 atoms): 440 to 1,405 s each on 32 vCPUs (Intel Xeon).", "rev-vdW-DF2 relaxation in VASP, with the learned potential PET-MAD-S choosing the steps, 8 runs (66 to 116 atoms): 697 to 1,067 s each on 32 vCPUs (AMD EPYC, Intel Xeon).", "rev-vdW-DF2 relaxation in VASP, with the learned potential PET-MAD-S choosing the steps, 2 runs (44 atoms): 816 to 2,347 s each on 16 vCPUs (AMD EPYC).", "single points in VASP, in rev-vdW-DF2, optB88-vdW, BEEF-vdW, 3 runs (66 to 116 atoms): 601 to 2,462 s each on 32 vCPUs (AMD EPYC, Intel Xeon).", "single points in VASP, in r²SCAN+rVV10, 4 runs (44 to 116 atoms): 778 to 1,100 s each on 32 vCPUs (AMD EPYC, Intel Xeon).", "single points in VASP, in rev-vdW-DF2, with spin, 2 runs (94 to 116 atoms): 494 to 977 s each on 32 vCPUs (AMD EPYC).", "single points in VASP, in rev-vdW-DF2, optB88-vdW, BEEF-vdW (44 atoms): 542 s on 16 vCPUs (AMD EPYC)."]}